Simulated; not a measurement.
{"formula": "Rb2Li3GaS4", "space_group": "Ibam", "property": "effective masses", "method": {"name": "r²SCAN without spin–orbit coupling or phonons, as the bare bands' conductivity masses, averaged over each edge's carriers at 300 K", "program": "The DFT code and BoltzTraP2 26.3.1", "known_error": "In our tests against HSE06 with spin–orbit coupling, r²SCAN's mean masses were 8% off for the electrons of 12 semiconductors and 13% off for the holes of nine, which were mostly too light."}, "notes": ["A carrier's mass is the harmonic mean over directions.", "The distance to the next band is the least at one k-point, among the states within 0.1 eV of the edge.", "Coordinates of k are in the reciprocal axes of the conventional cell.", "The remaining notes are on the crystal's structure and ground state.", "The gap in r²SCAN is typically 20 to 30% too narrow, by our tests."], "values": {"electron_mass_mₑ": 0.45, "electron_masses_by_direction_mₑ": {"along c": 0.39, "along b": 0.43, "along a": 0.55}, "electron_density_of_states_mass_mₑ": 0.43, "effective_density_of_conduction_states_at_300_K_per_cm3": 7.1e+18, "conduction_bottom_at": "Γ", "distance_to_the_next_conduction_band_eV": 0.65, "hole_mass_mₑ": 1.8, "hole_masses_by_direction_mₑ": {"along c": 1.1, "along a": 2.1, "along b": 4.2}, "hole_density_of_states_mass_mₑ": 2.6, "effective_density_of_valence_states_at_300_K_per_cm3": 1.1e+20, "valence_top_at": "zone-boundary point k = (0, 0, 1)", "distance_to_the_next_valence_band_eV": 0.11}, "structure": {"cell": {"a": 5.751, "b": 11.444, "c": 13.496}, "sites": [["Rb", "8j", 0.2405, 0.1247, 0], ["Li", "4a", 0, 0, 0.25], ["Li", "8g", 0, 0.2431, 0.25], ["Ga", "4b", 0.5, 0, 0.25], ["S", "16k", 0.2308, 0.3816, 0.1539]], "relaxed_in": "r²SCAN", "starting_structure": "a guess, made by putting other elements into another crystal's structure, and relaxing or resizing it with learned potentials"}, "ground_state": {"method": "r²SCAN", "program": "dft", "energy_above_hull_meV_per_atom": 0, "magnetic_order": "none"}, "run_times": {"this_property": ["r²SCAN single point with band energies, 5 runs (20 atoms, 24 k-points): from 11 s (bands at 30 k-points) to 28 s (bands at 320 k-points) on 16 vCPUs (AMD EPYC), summing to 1.8 min.", "r²SCAN single point with band energies (20 atoms, 24 k-points, bands at 4 k-points): 11 s on 4 vCPUs (AMD EPYC).", "BoltzTraP2, band interpolation and Boltzmann transport (20 atoms, 6 bands, 446 irreducible k-points): 13 s on 4 vCPUs (AMD EPYC).", "Together these used 30 vCPU-minutes."]}}